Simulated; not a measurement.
{"formula": "KBa3TaO6", "space_group": "R-3c", "property": "Bader charges", "method": {"name": "r²SCAN, with Bader's analysis of the density", "program": "our DFT code", "known_error": "In our tests on over 100 crystals, our DFT code's and VASP's mean charges of an element differed by 0.01 e in the median, and by about 0.3 e at most, in perchlorates, where our DFT code's match a calculation with all the electrons."}, "notes": ["A Bader charge is not an oxidation state: in a salt it's usually smaller, and in an alloy it also counts how the atoms share the space.", "Our own script averages the atoms' charges, and gives any maximum of the density on a bond between two like atoms of a non-metal or metalloid to those atoms.", "The values leave out spin–orbit coupling.", "The remaining notes are on the crystal's structure and ground state.", "In a wide-gap oxide of Ti, V, Nb, Ta, Mo or W, the gap in r²SCAN is typically 0 to 15% below the measured edge of absorption, by our tests."], "values": {"mean_charges_e": {"K": 0.79, "Ba": 1.55, "Ta": 2.91, "O": -1.39}, "mean_basin_volumes_Å3": {"K": 17.8, "Ba": 24.6, "Ta": 9.0, "O": 15.1}}, "structure": {"cell": {"a": 10.204, "c": 12.735}, "sites": [["K", "6a", 0, 0, 0.25], ["Ba", "18e", 0.3535, 0, 0.25], ["Ta", "6b", 0, 0, 0], ["O", "36f", 0.0209, 0.1721, 0.4097]], "relaxed_in": "r²SCAN", "starting_structure": "a guess, made by putting other elements into another crystal's structure, and relaxing or resizing it with learned potentials"}, "ground_state": {"method": "r²SCAN", "program": "our DFT code", "energy_above_hull_meV_per_atom": 0, "magnetic_order": "none"}, "run_times": {"this_property": ["Our DFT code, r²SCAN single point with Bader charges (22 atoms, 108 k-points): 25 s on 4 vCPUs (AMD EPYC)."]}}